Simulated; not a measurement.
{"series": "Defects on a site of C in 3C-SiC, at the charge 0", "what_changes": "the guest", "about": "These values are gathered from the members' own records, and the series may have further members that aren't given here. A pair of members is compared in the methods that have both. The methods disagree on it if two put it in opposite orders, each by more than any stated margin, and it's otherwise too close to tell if one is within that margin. Signs are counted likewise. A percentage is null where the mean size is within the margin. Agreement between methods doesn't show that they're right.", "quantities": [{"quantity": "the relaxation volume, in Å³", "methods_and_checks": ["Plane-wave PAW DFT, from supercells' stresses, with each method on its own lattice. Against measurements, and as a share of their mean size, HSE06 missed the volumes of 12 dopants in Si, Ge, GaAs and diamond by 20% on average, the pressure shifts of 16 levels in Si, Ge, GaAs and InP by 19%, and the traceless dipoles of 6 defects in Si and diamond by 26%, with every clear sign right. Most of those levels' shifts are largely the band's own. No other host was checked, and so no oxide or nitride."], "members": [{"member": "B on a site of C", "HSE06": 4.8, "DD-r²SCAN": 4.9, "r²SCAN": 4.9}, {"member": "O on a site of C", "HSE06": 0.5, "DD-r²SCAN": 0.8, "r²SCAN": 0.7}, {"member": "Si on a site of C", "HSE06": 15.5, "DD-r²SCAN": 15.6, "r²SCAN": 15.8}, {"member": "a vacancy of C", "HSE06": -2.3, "DD-r²SCAN": -2.0, "r²SCAN": -1.8}], "agreement": {"margin": 0.7, "all methods": {"on_each_member's_sign": {"agree": 3, "disagree": 0, "too_close_to_tell": 1}, "on_each_pair's_order": {"agree": 6, "disagree": 0}}, "DD-r²SCAN against HSE06": {"on_each_member's_sign": {"agree": 3, "disagree": 0, "too_close_to_tell": 1}, "on_each_pair's_order": {"agree": 6, "disagree": 0}, "mean_difference": 0.2, "mean_absolute_difference_as_percent_of_the_mean_size": 3.5, "mean_absolute_difference_in_changes_between_members_as_percent_of_their_mean_size": 1.4}, "r²SCAN against HSE06": {"on_each_member's_sign": {"agree": 3, "disagree": 0, "too_close_to_tell": 1}, "on_each_pair's_order": {"agree": 6, "disagree": 0}, "mean_difference": 0.275, "mean_absolute_difference_as_percent_of_the_mean_size": 4.8, "mean_absolute_difference_in_changes_between_members_as_percent_of_their_mean_size": 2.3}}}]}